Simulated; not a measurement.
{"formula": "BaCa3", "space_group": "Fm-3m", "property": "Bader charges", "method": {"name": "r²SCAN, with Bader's analysis of the density", "program": "our DFT code", "known_error": "In our tests on over 100 crystals, our DFT code's and VASP's mean charges of an element differed by 0.01 e in the median, and by about 0.3 e at most, in perchlorates, where our DFT code's match a calculation with all the electrons."}, "notes": ["Sites are numbered by element in the order of the structure's list, and are given only where an element's atoms differ by 0.05 e or more.", "A Bader charge is not an oxidation state: in a salt it's usually smaller, and in an alloy it also counts how the atoms share the space.", "Our own script averages the atoms' charges, and gives any maximum of the density on a bond between two like atoms of a non-metal or metalloid to those atoms.", "Electrons between the atoms, as in an electride, count as an atom's unless the density has a maximum there."], "caution": "The crystal's structure or ground state is in some doubt; see the notes after the results.", "values": {"mean_charges_e": {"Ba": 0.57, "Ca": -0.19}, "charges_of_unlike_sites_e": {"Ca1": 0.77, "Ca2": -0.67}, "mean_basin_volumes_Å3": {"Ba": 43.4, "Ca": 48.8}}, "structure": {"cell": {"a": 9.122}, "sites": [["Ba", "4a", 0, 0, 0], ["Ca", "4b", 0.5, 0.5, 0.5], ["Ca", "8c", 0.25, 0.25, 0.25]], "relaxed_in": "r²SCAN", "starting_structure": "a guess, made by putting other elements into another crystal's structure, and relaxing or resizing it with learned potentials"}, "ground_state": {"method": "r²SCAN", "program": "our DFT code", "energy_above_hull_meV_per_atom": 22, "magnetic_order": "none"}, "notes_on_the_results": {"notes": ["The remaining notes are on the crystal's structure and ground state.", "The crystal's relaxation moved far from the starting structure.", "The crystal's relaxation began in space group I4/mmm with 4 atoms in the primitive cell, and ended within 0.03 Å of the higher symmetry of space group Fm-3m."]}, "run_times": {"this_property": ["Our DFT code, r²SCAN single point with Bader charges (4 atoms, 1,152 k-points): 15 s on 4 vCPUs (AMD EPYC)."]}}